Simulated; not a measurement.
{"property": "cleavage with guests", "host": "NiAl", "host_structure": "B2", "plane": "(1 1 0)", "guest": "Mo on Al sites", "coverage": "2.16 per nm², which is 1 in 4 of the plane's own cells", "series": ["The cleavage of B2 NiAl on (1 1 0), with guests on Al sites, 1 in 4 cells", "The cleavage of B2 NiAl on (1 1 0), with Mo on Al sites"], "definition": "The guests lie in an ordered sheet at the cut. The work of separation is the energy to part the crystal at a cut, per unit area, and so is the sum of the two new faces' energies. The rigid one moves the two sides apart with no atom relaxed, and the traction is its slope with the opening. The relaxed work's change for each guest is the guest's energy on the new face less that in the crystal, which is the segregation energy in Rice and Wang's theory of embrittlement. A negative one weakens the crystal. The number of guests is fixed, as in a fast fracture, and every cell is neutral. The relaxed work takes them from their lowest form in the crystal to their lowest on a face, and the rigid one parts the crystal as it has relaxed around them. The rigid values are those of one cut. The cut one layer further along, or one that leaves the guests on the other half, can be weaker. Other defects of the same atoms in the crystal, such as an interstitial guest beside a vacancy, weren't searched, and may be lower. The z axis is the plane's normal, so a slab's upper face is (1 1 0).", "method": "r²SCAN in VASP 6.6.1 (a patched build), on 56 sites that are 14.2 Å thick, in a cell of 7.01 × 7.01 Å at 71°, with about 12.5 Å of vacuum once they're apart. The learned potential PET-MAD ranked the plane's cuts, of which r²SCAN's lowest was taken, and searched the clean faces for a reconstruction in this cell. It then relaxed the guest from the faces' outermost Al sites, and from each sort of Al site in the crystal, in 22 relaxations. r²SCAN relaxed the lowest forms, and every value and structure here is DFT's. In the crystal the plane's lattice and the cell's lean were held, and its height relaxed on the coarser mesh, so the traction at no opening isn't quite zero. Moments were tried with the guest in the crystal and on a face. In the guest's relaxations, the host's own atoms were given moments only on a face whose clean form has some. Proposed forms in which a layer peels off were left out, since in a metastable crystal they begin another phase. So were clean faces on which the search's heat or hard shakes had put an atom on another element's site, or sunk one metal below another, which takes diffusion. The slab's middle, with 8 of its atoms, was held as in the crystal. The rest was relaxed on 15 k-points, and the energy is on 36 k-points, with Methfessel–Paxton smearing of 0.2 eV and, where its faces differ, a dipole correction. A relaxation had that only if the slab has a gap and its two vacuum levels differ by over 1 eV. The closed cell has the same points in the plane, and its cut was opened by lengthening its third vector, with fewer points along that as it opens, which can move the curve's tail by up to 3% of the work. All values are from plane waves to 600 eV and the PAW datasets Ni_sv_GW, Al and Mo_sv_GW. Stresses were corrected for the basis's Pulay stress. Moments, parallel on each face, were tried on any d elements among the atoms that lose bonds. A magnetic state is given if it's over 4 meV lower, so where moments are just setting in, a traction can be too high by a few per cent of the peak. PBEsol, RPBE and r²SCAN+rVV10 repeated the key energies, and the traction at r²SCAN's peak, as single points on its structures, strained to their own lattices, but for r²SCAN+rVV10, which is on r²SCAN's. The other functionals had the starting moments of r²SCAN's magnetic states, and tried no others. Bader's charges are from critic2. Neighbours are listed out to 3.02 Å, or to 1.22 times the nearest one's distance if that is more, and gaps are those on the k-mesh. There is no spin–orbit coupling, zero-point motion or temperature.", "known_errors": "Values of this sort haven't been checked against measurements. In a few tests, a finer k-mesh, a thicker slab or single points in a second code, our DFT code, moved a guest's change in the relaxed work by about 0.01 eV, or under 1% of its cell's work. A harder search of 9 random cases moved none by over 0.01 eV. Those forms are included, but a face, or a guest on a site, may have a lower one too. The changes in the rigid work and the traction depend far more on the guest's form, and on how it lies to the cut: with N in AlN, two equally low forms give the first as 0.0 and −1.0 eV. ", "doubts": ["Some of these results are doubtful; see the notes after them."], "change_in_the_relaxed_work_eV_per_guest": {"r2SCAN": 0.07, "PBEsol": 0.23, "RPBE": 0.16, "r2SCAN+rVV10": 0.13}, "agreement_on_that_change": "The methods agree on the sign. They span 0.16 eV, or 108% of their mean size.", "change_in_the_relaxed_work_percent": {"r2SCAN": 0.7, "PBEsol": 2.2, "RPBE": 1.9, "r2SCAN+rVV10": 1.1}, "change_in_the_rigid_work_eV_per_guest": {"r2SCAN": 0.04, "PBEsol": 0.16, "RPBE": 0.12, "r2SCAN+rVV10": 0.1}, "change_in_the_peak_traction_percent": {"r2SCAN": -0.2, "PBEsol": 0.8, "RPBE": 1.3, "r2SCAN+rVV10": 0.4}, "agreement_on_the_traction's_change": "Every method is within 1.5 percentage points of zero.", "relaxed_work_of_separation_J_per_m2": {"with_guests": {"r2SCAN": 3.58, "PBEsol": 3.7, "RPBE": 2.93, "r2SCAN+rVV10": 4.08}, "clean": {"r2SCAN": 3.55, "PBEsol": 3.62, "RPBE": 2.88, "r2SCAN+rVV10": 4.03}}, "peak_traction_GPa": {"with_guests": {"r2SCAN": 27.9, "PBEsol": 27.2, "RPBE": 23.2, "r2SCAN+rVV10": 29.1}, "clean": {"r2SCAN": 28.0, "PBEsol": 27.0, "RPBE": 22.9, "r2SCAN+rVV10": 29.0}}, "cut": {"bonds_broken_in_the_cell": "16 Ni–Al of 2.48 Å, 8 Ni–Ni of 2.86 Å, 8 Al–Al of 2.86 Å", "outermost_atoms": "4 Ni + 4 Al on both faces", "gap_between_its_atomic_planes_ang": 2.02}, "perfect_crystal_r2SCAN": {"space_group": "Pm-3m (221)", "conventional_cell_to_which_the_indices_refer": {"a_ang": 2.86}, "atoms": [{"element": "Ni", "neighbours_ang": "8 Al at 2.477, 6 Ni at 2.860", "bader_charge_e": -1.86}, {"element": "Al", "neighbours_ang": "8 Ni at 2.477, 6 Al at 2.860", "bader_charge_e": 1.86}]}, "guest_in_the_crystal_r2SCAN": {"distance_from_the_cut's_middle_ang": 1.02, "neighbours_ang": "4 Ni at 2.480, 4 Ni at 2.496, 6 Al at 2.879", "bader_charge_e": 0.46, "expansion_along_the_normal_ang": 0.04, "starts_on_the_coarser_mesh": [{"start": "one of the search's", "ended": "as the one given"}], "structure": {"cell_ang": [[5.721, -4.045, 0.0], [5.721, 4.045, 0.0], [0.0, -2.023, 14.203]], "atoms_ang": ["Ni -0.001 2.023 1.033", "Al -1.430 0.013 1.026", "Ni -0.001 4.041 3.061", "Al -1.430 2.020 3.048", "Ni -0.001 6.069 5.072", "Al -1.430 4.043 5.078", "Ni -0.002 8.095 7.097", "Al -1.430 6.070 7.096", "Ni 0.002 10.114 9.120", "Al -1.430 8.093 9.126", "Ni 0.003 12.132 11.146", "Al -1.430 10.100 11.148", "Ni 0.004 14.159 13.189", "Ni 2.857 2.027 1.029", "Al 1.433 0.002 1.023", "Ni 2.859 4.045 3.054", "Al 1.427 2.021 3.054", "Ni 2.862 6.063 5.077", "Al 1.429 4.044 5.078", "Ni 2.861 8.090 7.102", "Al 1.429 6.069 7.097", "Ni 2.862 10.118 9.113", "Al 1.427 8.092 9.120", "Ni 2.861 12.135 11.141", "Al 1.433 10.112 11.152", "Ni 2.857 14.158 13.189", "Al 1.444 12.136 13.189", "Ni 5.724 2.027 1.029", "Al 4.291 -0.010 1.027", "Ni 5.723 4.045 3.054", "Al 4.291 2.021 3.052", "Ni 5.719 6.063 5.077", "Al 4.291 4.045 5.072", "Ni 5.720 8.090 7.102", "Al 4.291 6.068 7.102", "Ni 5.720 10.118 9.113", "Al 4.291 8.092 9.122", "Ni 5.720 12.135 11.141", "Al 4.291 10.124 11.147", "Ni 5.724 14.158 13.189", "Al 4.291 12.136 13.189", "Ni 8.582 2.023 1.033", "Al 7.149 0.002 1.023", "Ni 8.583 4.041 3.061", "Al 7.155 2.021 3.054", "Ni 8.582 6.069 5.072", "Al 7.152 4.044 5.078", "Ni 8.583 8.095 7.097", "Al 7.152 6.069 7.097", "Ni 8.579 10.114 9.120", "Al 7.155 8.092 9.120", "Ni 8.578 12.132 11.146", "Al 7.149 10.112 11.152", "Ni 8.578 14.159 13.189", "Al 7.138 12.136 13.189", "Mo -1.430 12.136 13.189"]}}, "guest_on_a_face_r2SCAN": {"face": "upper", "height_over_the_host's_outermost_atom_ang": 0.03, "neighbours_ang": "4 Ni at 2.504, 2 Ni at 2.547, 2 Al at 2.844, 2 Al at 2.961", "bader_charge_e": 0.42, "moment_muB": 1.0, "work_function_eV": {"upper_face": 4.71, "lower_face": 4.84}, "moment_muB_per_cell": 2.03, "starts_on_the_coarser_mesh": [{"start": "one of the search's", "energy_eV": 0.03, "face": "upper", "height_over_the_host's_outermost_atom_ang": -0.01, "neighbours_ang": "4 Ni at 2.481, 2 Ni at 2.498, 2 Al at 2.858, 2 Al at 2.955"}, {"start": "a trial of moments", "ended": "as the one given"}], "structure": {"cell_ang": [[5.721, -4.045, 0.0], [5.721, 4.045, 0.0], [0.0, 0.0, 24.6]], "atoms_ang": ["Ni 0.002 2.020 6.355", "Al -1.431 0.000 6.173", "Ni -0.002 4.045 8.298", "Al -1.431 2.022 8.259", "Ni 0.000 6.075 10.275", "Al -1.431 4.045 10.300", "Ni 0.000 8.091 12.318", "Al -1.431 6.068 12.318", "Ni -0.008 10.101 14.350", "Al -1.431 8.091 14.354", "Ni -0.036 12.136 16.401", "Al -1.431 10.095 16.388", "Ni 0.015 14.167 18.301", "Ni 2.858 2.026 6.355", "Al 1.434 0.000 6.167", "Ni 2.856 4.045 8.294", "Al 1.430 2.023 8.260", "Ni 2.859 6.061 10.275", "Al 1.427 4.045 10.300", "Ni 2.860 8.091 12.318", "Al 1.430 6.068 12.318", "Ni 2.868 10.126 14.350", "Al 1.443 8.091 14.341", "Ni 2.819 12.136 16.349", "Al 1.430 10.113 16.360", "Ni 2.845 14.150 18.301", "Al 1.413 12.136 18.506", "Ni 5.723 2.026 6.355", "Al 4.290 0.000 6.176", "Ni 5.725 4.045 8.294", "Al 4.290 2.024 8.259", "Ni 5.721 6.061 10.275", "Al 4.290 4.045 10.297", "Ni 5.721 8.091 12.318", "Al 4.290 6.068 12.318", "Ni 5.713 10.126 14.350", "Al 4.290 8.091 14.345", "Ni 5.761 12.136 16.349", "Al 4.290 10.131 16.388", "Ni 5.736 14.150 18.301", "Al 4.290 12.136 18.439", "Ni 8.578 2.020 6.355", "Al 7.147 0.000 6.167", "Ni 8.582 4.045 8.298", "Al 7.151 2.023 8.260", "Ni 8.580 6.075 10.275", "Al 7.154 4.045 10.300", "Ni 8.581 8.091 12.318", "Al 7.151 6.068 12.318", "Ni 8.589 10.101 14.350", "Al 7.137 8.091 14.341", "Ni 8.617 12.136 16.401", "Al 7.151 10.113 16.360", "Ni 8.566 14.167 18.301", "Al 7.168 12.136 18.506", "Mo -1.431 12.136 18.533"]}}, "clean_slab_r2SCAN": {"work_function_eV": 4.87, "largest_move_from_the_crystal's_sites_ang": 0.11}, "rigid_opening_with_guests_r2SCAN": {"columns": ["opening_ang", "energy_J_per_m2", "traction_GPa", "largest_moment_muB"], "rows": ["0 | 0.0 | -0.33 | –", "0.25 | 0.316 | 21.6 | –", "0.45 | 0.82 | 27.5 | –", "0.53 | 1.043 | 27.9 | –", "0.65 | 1.376 | 27.3 | –", "0.9 | 2.024 | 23.9 | –", "1.4 | 2.933 | 13.1 | –", "2.2 | 3.505 | 3.87 | –", "apart | 3.759 | – | 0.61"]}, "rigid_opening_clean_r2SCAN": {"columns": ["opening_ang", "energy_J_per_m2", "traction_GPa"], "rows": ["0 | 0.0 | 0.17", "0.25 | 0.322 | 21.9", "0.45 | 0.831 | 27.7", "0.52 | 1.025 | 28.0", "0.65 | 1.386 | 27.3", "0.9 | 2.027 | 23.4", "1.4 | 2.935 | 13.7", "2.2 | 3.5 | 3.41", "apart | 3.744 | –"]}, "notes_on_the_results": {"doubts": ["From either of two starts, a single point for PBEsol's value kept under half the moments of the state that it repeats, so it may be another magnetic state's.", "From either of two starts, a single point for RPBE's value kept under half the moments of the state that it repeats, so it may be another magnetic state's."]}, "run_times": ["r²SCAN relaxation of the crystal, in VASP (2 atoms): 230 s on 16 vCPUs (AMD EPYC).", "a search of cuts and their faces on the learned potential PET-MAD (14 atoms): 77 s on 16 vCPUs (AMD EPYC).", "r²SCAN relaxation of a slab, in VASP (14 atoms): 1,736 s on 16 vCPUs (AMD EPYC).", "r²SCAN trial of moments, in VASP (14 atoms): 523 s on 16 vCPUs (AMD EPYC).", "r²SCAN relaxation of a slab, from a shake, in VASP (14 atoms): 1,610 s on 16 vCPUs (AMD EPYC).", "a search of faces in a wider cell on the learned potential PET-MAD (56 atoms): 253 s on 16 vCPUs (Intel Xeon).", "r²SCAN relaxation of a slab, in VASP, 5 runs (56 atoms): 1,291 to 11,820 s each on 32 vCPUs (AMD EPYC, Intel Xeon).", "r²SCAN trial of moments, in VASP, 2 runs (56 atoms): 3,386 to 5,514 s each on 32 vCPUs (AMD EPYC, Intel Xeon).", "r²SCAN relaxation of a slab, from a shake, in VASP (56 atoms): 6,139 s on 32 vCPUs (AMD EPYC).", "a search of a guest's sites on the learned potential PET-MAD (56 atoms): 95 s on 16 vCPUs (Intel Xeon).", "r²SCAN single point of the closed cell, in VASP, 3 runs (56 atoms): 1,421 to 3,356 s each on 32 vCPUs (AMD EPYC, Intel Xeon).", "r²SCAN single point of a slab, in VASP, 4 runs (56 atoms): 3,327 to 11,914 s each on 32 vCPUs (AMD EPYC).", "r²SCAN single point of a partly opened cut, in VASP, 14 runs (56 atoms): 2,170 to 14,288 s each on 32 vCPUs (AMD EPYC, Intel Xeon).", "PBEsol relaxation of the crystal, in VASP (2 atoms): 21 s on 16 vCPUs (AMD EPYC).", "PBEsol single point of the closed cell, in VASP, 2 runs (56 atoms): 2,836 to 3,093 s each on 32 vCPUs (Intel Xeon).", "PBEsol single point of a slab, in VASP, 6 runs (56 atoms): 1,531 to 11,590 s each on 32 vCPUs (AMD EPYC, Intel Xeon).", "PBEsol single point of a partly opened cut, in VASP, 2 runs (56 atoms): 1,878 to 1,914 s each on 32 vCPUs (AMD EPYC, Intel Xeon).", "RPBE relaxation of the crystal, in VASP (2 atoms): 35 s on 16 vCPUs (AMD EPYC).", "RPBE single point of the closed cell, in VASP, 2 runs (56 atoms): 1,835 to 2,197 s each on 32 vCPUs (AMD EPYC, Intel Xeon).", "RPBE single point of a slab, in VASP, 6 runs (56 atoms): 2,106 to 12,094 s each on 32 vCPUs (AMD EPYC, Intel Xeon).", "RPBE single point of a partly opened cut, in VASP, 2 runs (56 atoms): 2,249 to 2,344 s each on 32 vCPUs (AMD EPYC).", "r²SCAN+rVV10 single point of the closed cell, in VASP, 2 runs (56 atoms): 1,613 to 3,272 s each on 32 vCPUs (AMD EPYC, Intel Xeon).", "r²SCAN+rVV10 single point of a slab, in VASP, 4 runs (56 atoms): 2,456 to 12,188 s each on 32 vCPUs (AMD EPYC, Intel Xeon).", "r²SCAN+rVV10 single point of a partly opened cut, in VASP, 2 runs (56 atoms): 2,231 to 3,280 s each on 32 vCPUs (AMD EPYC, Intel Xeon).", "r²SCAN relaxation of the crystal with its guest, in VASP (56 atoms): 2,307 s on 32 vCPUs (Intel Xeon)."]}